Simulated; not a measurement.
{"series": "Adsorption of the compounds M(NMe2)4 on TiN(111), with a full layer of O in the places of the next N, and H on one O in three", "what_changes": "the central atom M", "about": "These values are gathered from the members' own records, and the series may have further members that aren't given here. A pair of members is compared in the methods that have both. The methods disagree on it if two put it in opposite orders, each by more than any stated margin, and it's otherwise too close to tell if one is within that margin. Signs are counted likewise. A percentage is null where the mean size is within the margin. Agreement between methods doesn't show that they're right.", "quantities": [{"quantity": "adsorption energy, in eV", "methods_and_checks": ["Plane-wave PAW DFT, with one adsorbate in a periodic slab's cell. A learned potential proposed the poses, r²SCAN+rVV10 relaxed the best, and the other functionals took its lowest structure, which they relaxed again on metals and left as it was elsewhere, so another form may be lower in them. Each value is for the lowest structure found in which the adsorbate stays whole, counted from the clean slab and the free adsorbate, and is negative for binding. A member that reacted in every start, or in effect in its lowest structure, is missing. Reactions weren't searched for and no barrier was calculated, so a member with no remark on a lower product may be only metastable too. Members can also differ in their cell, as each one's coverage shows, and unlike surfaces in their slab's thickness and in how fully they're ended."], "members": [{"member": "Zr(NMe2)4", "note": "0.6 per nm²; no bond to the surface; the search also met a lower product of a reaction, at -3.80 eV in r²SCAN+rVV10; its class is unchecked against measurements", "r²SCAN+rVV10": -0.92, "vdW-DF2": -1.04}, {"member": "Mo(NMe2)4", "note": "1.1 per nm²; hydrogen-bonded; the search also met a lower product of a reaction, at -2.19 eV in r²SCAN+rVV10; its class is unchecked against measurements", "r²SCAN+rVV10": -1.16, "rev-vdW-DF2": -1.03, "vdW-DF2": -1.01}, {"member": "Sn(NMe2)4", "note": "1.1 per nm²; no bond to the surface; the search also met a lower product of a reaction, at -4.79 eV in r²SCAN+rVV10; its class is unchecked against measurements", "r²SCAN+rVV10": -0.85, "rev-vdW-DF2": -0.71, "vdW-DF2": -1.15}, {"member": "Hf(NMe2)4", "note": "0.6 per nm²; no bond to the surface; the search also met a lower product of a reaction, at -3.11 eV in r²SCAN+rVV10; its class is unchecked against measurements", "r²SCAN+rVV10": -0.92, "vdW-DF2": -1.01}], "agreement": {"margin": 0.05, "all methods": {"on_each_member's_sign": {"agree": 4, "disagree": 0}, "on_each_pair's_order": {"agree": 0, "disagree": 3, "too_close_to_tell": 3}}, "vdW-DF2 against r²SCAN+rVV10": {"on_each_member's_sign": {"agree": 4, "disagree": 0}, "on_each_pair's_order": {"agree": 0, "disagree": 3, "too_close_to_tell": 3}, "mean_difference": -0.09, "mean_absolute_difference_as_percent_of_the_mean_size": 17.1, "mean_absolute_difference_in_changes_between_members_as_percent_of_their_mean_size": 148.4}, "rev-vdW-DF2 against r²SCAN+rVV10": {"on_each_member's_sign": {"agree": 2, "disagree": 0}, "on_each_pair's_order": {"agree": 1, "disagree": 0}, "mean_difference": 0.135, "mean_absolute_difference_as_percent_of_the_mean_size": 13.4, "mean_absolute_difference_in_changes_between_members_as_percent_of_their_mean_size": 3.2}}}]}